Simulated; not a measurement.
{"formula": "LaCuSi2", "space_group": "Cmcm", "property": "Bader charges", "method": {"name": "r²SCAN, with Bader's analysis of the density", "program": "our DFT code", "known_error": "In our tests on over 100 crystals, our DFT code's and VASP's mean charges of an element differed by 0.01 e in the median, and by about 0.3 e at most, in perchlorates, where our DFT code's match a calculation with all the electrons."}, "notes": ["Sites are numbered by element in the order of the structure's list, and are given only where an element's atoms differ by 0.05 e or more.", "A Bader charge is not an oxidation state: in a salt it's usually smaller, and in an alloy it also counts how the atoms share the space.", "Our own script averages the atoms' charges, and gives any maximum of the density on a bond between two like atoms of a non-metal or metalloid to those atoms.", "Electrons between the atoms, as in an electride, count as an atom's unless the density has a maximum there."], "structure": {"cell": {"a": 4.27, "b": 16.742, "c": 4.178}, "sites": [["La", "4c", 0, 0.1051, 0.25], ["Cu", "4c", 0, 0.751, 0.25], ["Si", "4c", 0, 0.3218, 0.25], ["Si", "4c", 0, 0.4647, 0.25]], "relaxed_in": "r²SCAN", "starting_structure": "a guess, made by putting other elements into another crystal's structure, and relaxing or resizing it with learned potentials"}, "values": {"mean_charges_e": {"La": 1.45, "Cu": -0.27, "Si": -0.59}, "charges_of_unlike_sites_e": {"Si1": -0.4, "Si2": -0.78}, "mean_basin_volumes_Å3": {"La": 21.2, "Cu": 14.4, "Si": 19.5}}, "ground_state": {"method": "r²SCAN", "program": "our DFT code", "energy_above_hull_meV_per_atom": 3, "magnetic_order": "none"}, "run_times": {"this_property": ["Our DFT code, r²SCAN single point with Bader charges (8 atoms, 576 k-points): 26 s on 4 vCPUs (AMD EPYC)."]}}